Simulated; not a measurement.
{"series": "Interstitial O at the 1/2⟨111⟩ screw dislocation in bcc elements", "what_changes": "the host", "about": "These values are gathered from the members' own records, and the series may have further members that aren't given here. A pair of members is compared in the methods that have both. The methods disagree on it if two put it in opposite orders, each by more than any stated margin, and it's otherwise too close to tell if one is within that margin. Signs are counted likewise. A percentage is null where the mean size is within the margin. Agreement between methods doesn't show that they're right.", "quantities": [{"quantity": "the binding energy at the best place found, in eV (positive for attraction)", "methods_and_checks": ["Plane-wave PAW DFT, on periodic arrays of dislocations 1 to 4 nm apart. PBEsol relaxed the structures, or RPBE those of Fe, Co and Ni, and the other methods are single points. This kind of calculation narrowly missed its check against measurements. r²SCAN gave 9 of 13 bindings within a factor of 1.5 (median error 18%), while H in Al, N in Fe, O in Ta and Ag in Al were 36 to 70% too weak. Differences between like cases had 13 of 16 signs right, but a median error of 53%, where 50% was allowed. That covers only the hosts Al, Fe, Ni, Cu, Ag, Ta and W."], "members": [{"member": "Fe", "note": "Its record lists doubts.", "RPBE": 0.61, "r²SCAN": 0.41}, {"member": "Nb", "PBEsol": 0.11, "r²SCAN": 0.08, "RPBE": 0.12}, {"member": "Mo", "PBEsol": 1.75, "r²SCAN": 1.72, "RPBE": 1.6}, {"member": "Ta", "note": "Its record lists doubts.", "PBEsol": 0.3, "r²SCAN": 0.27, "RPBE": 0.28}, {"member": "W", "PBEsol": 1.84, "r²SCAN": 1.83, "RPBE": 1.64}], "agreement": {"margin": 0.03, "r²SCAN against RPBE": {"on_each_member's_sign": {"agree": 5, "disagree": 0}, "on_each_pair's_order": {"agree": 10, "disagree": 0}, "mean_difference": 0.012, "mean_absolute_difference_as_percent_of_the_mean_size": 13.2, "mean_absolute_difference_in_changes_between_members_as_percent_of_their_mean_size": 21.6}, "PBEsol against RPBE": {"on_each_member's_sign": {"agree": 4, "disagree": 0}, "on_each_pair's_order": {"agree": 6, "disagree": 0}, "mean_difference": 0.09, "mean_absolute_difference_as_percent_of_the_mean_size": 10.4, "mean_absolute_difference_in_changes_between_members_as_percent_of_their_mean_size": 12.9}}}]}